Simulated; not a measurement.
{"series": "Adsorption of C2H4 on hydroxylated HfO₂", "what_changes": "its form and face", "about": "These values are gathered from the members' own records, and the series may have further members that aren't given here. A pair of members is compared in the methods that have both. The methods disagree on it if two put it in opposite orders, each by more than any stated margin, and it's otherwise too close to tell if one is within that margin. Signs are counted likewise. A percentage is null where the mean size is within the margin. Agreement between methods doesn't show that they're right.", "quantities": [{"quantity": "adsorption energy, in eV", "methods_and_checks": ["Plane-wave PAW DFT, with one adsorbate in a periodic slab's cell. A learned potential proposed the poses, r²SCAN+rVV10 relaxed the best, and the other functionals took its lowest structure, which they relaxed again on metals and left as it was elsewhere, so another form may be lower in them. Each value is for the lowest structure found in which the adsorbate stays whole, counted from the clean slab and the free adsorbate, and is negative for binding. A member that reacted in every start, or in effect in its lowest structure, is missing. Reactions weren't searched for and no barrier was calculated, so a member with no remark on a lower product may be only metastable too. Members can also differ in their cell, as each one's coverage shows, and unlike surfaces in their slab's thickness and in how fully they're ended."], "members": [{"member": "hydroxylated monoclinic HfO₂(-111), with 2.3 terminal OH and 2.3 bridging OH per nm²", "note": "0.8 per nm²; C partly bonded to the surface's Hf at 3.04 Å; its class is unchecked against measurements", "r²SCAN+rVV10": -0.57, "rev-vdW-DF2": -0.44, "RPBE-D3": -0.48, "HSE06-D3": -0.6, "ωB97M-V": -0.61}, {"member": "hydroxylated monoclinic HfO₂(001), with 7.6 bridging OH per nm²", "note": "0.9 per nm²; no bond to the surface; its class is unchecked against measurements", "r²SCAN+rVV10": -0.44, "rev-vdW-DF2": -0.32, "RPBE-D3": -0.39, "HSE06-D3": -0.45, "ωB97M-V": -0.45}, {"member": "amorphous HfO₂ with 6.7 OH per nm²", "note": "0.8 per nm²; C partly bonded to the surface's Hf at 3.15 Å, reaching below the outermost atoms; its class is unchecked against measurements", "r²SCAN+rVV10": -0.5, "rev-vdW-DF2": -0.4, "RPBE-D3": -0.48, "HSE06-D3": -0.56, "ωB97M-V": -0.55}], "agreement": {"margin": 0.05, "all methods": {"on_each_member's_sign": {"agree": 3, "disagree": 0}, "on_each_pair's_order": {"agree": 2, "disagree": 0, "too_close_to_tell": 1}}, "rev-vdW-DF2 against r²SCAN+rVV10": {"on_each_member's_sign": {"agree": 3, "disagree": 0}, "on_each_pair's_order": {"agree": 2, "disagree": 0, "too_close_to_tell": 1}, "mean_difference": 0.117, "mean_absolute_difference_as_percent_of_the_mean_size": 23.2, "mean_absolute_difference_in_changes_between_members_as_percent_of_their_mean_size": 23.1}, "RPBE-D3 against r²SCAN+rVV10": {"on_each_member's_sign": {"agree": 3, "disagree": 0}, "on_each_pair's_order": {"agree": 2, "disagree": 0, "too_close_to_tell": 1}, "mean_difference": 0.0533, "mean_absolute_difference_as_percent_of_the_mean_size": 10.6, "mean_absolute_difference_in_changes_between_members_as_percent_of_their_mean_size": 53.8}, "HSE06-D3 against r²SCAN+rVV10": {"on_each_member's_sign": {"agree": 3, "disagree": 0}, "on_each_pair's_order": {"agree": 2, "disagree": 0, "too_close_to_tell": 1}, "mean_difference": -0.0333, "mean_absolute_difference_as_percent_of_the_mean_size": 6.6, "mean_absolute_difference_in_changes_between_members_as_percent_of_their_mean_size": 38.5}, "ωB97M-V against r²SCAN+rVV10": {"on_each_member's_sign": {"agree": 3, "disagree": 0}, "on_each_pair's_order": {"agree": 3, "disagree": 0}, "mean_difference": -0.0333, "mean_absolute_difference_as_percent_of_the_mean_size": 6.6, "mean_absolute_difference_in_changes_between_members_as_percent_of_their_mean_size": 30.8}}}]}